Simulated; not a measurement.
{"material": "P6₃/mmc MnBi(10-10) on Fm-3m LaP(100)", "family": "metals on semiconductors and insulators", "design": {"substrate": "LaP", "film": "MnBi", "fit": 1}, "method": "One abrupt interface between two stoichiometric slabs in vacuum, at 0 K, with the film strained to the substrate. Indices are on the axes of each space group's standard setting. Each crystal was relaxed beforehand in r²SCAN+rVV10 in VASP. The learned potential PET-MAD ranked its faces and endings, and with D3 chose the arrangement, and but for magnetic metals and some other magnets set the film's thinning and inner displacements and each slab's far face, which DFT holds as they are. r²SCAN+rVV10 in our DFT code (PAW, 480 eV, dipole correction) relaxed up to 6 Å on each side of the interface, and the same atoms of each slab alone, for up to three pairs of endings. The values are those of the pair with the highest work of separation less the cost of its two cuts, which is the potential's less what the bare slabs gain in DFT. Band edges are those of the unstrained bulk crystals in HSE06, plus any spin–orbit shift from r²SCAN in VASP, lined up by the atoms' potentials in each slab's middle, and followed to the interface along any field there.", "check_against_measurements": {"summary": "The barriers were compared with published measurements on 249 pairs, whatever face was measured and with a pair's two barriers related by its measured gap, and were 0.45 eV off for electrons and 0.53 for holes (root mean square), with the largest misses on wide gaps. Their differences between two substrates under one metal beat predicting none, though for electrons only narrowly without the gaps of over 5 eV, but those between two metals on one substrate didn't: they were 0.44 eV off against 0.38, though 70% of those measured at 0.2 eV or more had the right sign. The works were compared with those of 62 pairs, mostly from liquid drops on ceramics or glass and then raised by 28% (the median by which the solid metals' calculated surface energies exceed their liquids' measured surface tensions), and were 0.76 J/m² too high on average, most of all on nitrides, SiC and diamond, and their differences were worse than predicting none (1.04 against 0.54 J/m²). The dipole is unchecked. Where two metals' barriers were calculated to differ by 0.65 eV or more, the measured difference was typically a third of that, so a ranking of metals is the calculation's, and may not hold in real contacts. The 25 electron barriers that were calculated at 0.6 eV or less, with 1.5 eV or more for holes, were 0.5 eV too low on average. About a fifth of the library was added after this comparison: most of its magnets, ordered alloys and semimetals, every crystal of over 24 atoms, and those with Pr, Nd or a noble gas. Eleven electron barriers with those metals, seven of them Cr's, were then 0.77 eV off, or 0.43 without Cr on BN, which was 2.2 eV too low. Three more were stopped unfinished.", "properties": {"electron barrier": {"bar": "missed, with an error in a change of substrate of 0.63 eV, against a bar of 0.40 and 1.31 for predicting no change", "least_change_taken_as_resolved": "0.65 eV"}, "hole barrier": {"bar": "missed, with an error in a change of substrate of 0.80 eV, against a bar of 0.40 and 1.71 for predicting no change", "least_change_taken_as_resolved": "0.8 eV"}}, "failed": {"a barrier's change between two metals on one substrate": "an error of 0.44 eV, against a bar of 0.40 and 0.38 for predicting no change", "work of separation": "an error in a change of 1.04 J/m², against a bar of 0.45 and 0.54 for predicting no change"}}, "known_limit": "Against measurements of liquid metals on crystals with a gap, this method's works of separation did worse than predicting no change. They are those of ideal, clean faces, and can be many times the measured ones, above all on diamond, SiC and nitrides. Our DFT code often warns that a k-mesh, which is shifted off Γ, lacks the crystal's symmetry. For 107 bulk crystals with that warning, the HSE06 gaps were within 0.1 eV of VASP's. Its effect on the slabs is untested.", "warnings": ["r²SCAN often makes a magnetic metal's moments too large, as it may MnBi's.", "Nothing tests how far the two crystals would react in time, or whether this interface could be grown. Other faces, endings or oxygen contents can give very different values."], "caution": "Some of these results are doubtful; see the notes after them.", "substrate": {"formula": "LaP", "space_group": "Fm-3m", "lattice_lengths_A": [6.05, 6.05, 6.05], "face": "(100)", "cells_in_the_ending": 1, "outer_planes_before_relaxing": "LaP, LaP at 3.0 Å", "on_the_relaxed_bare_face": "each element's outermost atom lies at a depth of 0.0 Å for P and 0.0 Å for La", "hse06_gap_eV": 0.07, "r2scan_rvv10_gap_without_spin_orbit_coupling_eV": 0.05, "spin_orbit_coupling_included": true, "bare_ionisation_energy_eV": 3.97, "bare_electron_affinity_eV": 3.9}, "film": {"formula": "MnBi", "space_group": "P6_3/mmc", "lattice_lengths_A": [4.28, 4.28, 5.998], "face": "(10-10)", "cells_in_the_ending": 1, "outer_planes_before_relaxing": "Bi, Mn₂ at 1.2 Å, Bi at 2.5 Å", "on_the_relaxed_bare_face": "each element's outermost atom lies at a depth of 0.0 Å for Bi and 1.3 Å for Mn", "note": "The lattice lengths are the unstrained crystal's, and the bare levels the strained film's.", "bare_work_function_eV": 4.39}, "fit": "3 cells of MnBi(10-10) on 4 of LaP(100), with [1-210] along [011], in 73.2 Å² and 112 atoms; the film is strained by −0.1% and −4.9% in the plane and +2.7% along its normal", "values": {"electron_barrier_eV": -0.43, "hole_barrier_eV": 0.5, "work_of_separation_J_per_m2": 0.65, "shortest_distance_across_A": 2.7, "interface_dipole_eV": 0.92}, "standard_errors": {"electron_barrier_eV": 0.43, "hole_barrier_eV": 0.43, "interface_dipole_eV": 0.43}, "definitions": {"electron_barrier_eV": "The substrate's conduction edge less the Fermi level.", "hole_barrier_eV": "The Fermi level less the substrate's valence edge.", "work_of_separation_J_per_m2": "The energy to part the interface into two relaxed slabs, with the film still strained.", "shortest_distance_across_A": "The shortest distance between an atom of the substrate and one of the film.", "interface_dipole_eV": "How far joining raises the film's levels against the substrate's, from where a common vacuum level puts them.", "standard_errors": "Rough allowances for tied endings, a field in a slab, charge in r²SCAN's bands or a semimetal's gap on the k-mesh. They aren't statistical, and leave out the method's own error."}, "search": ["the learned potential PET-MAD, with D3's dispersion, relaxed 32 placings, and has a work of separation of 0.68 J/m² for this one", "LaP ends, before relaxing and in one cell of its face, in LaP, LaP at 3.0 Å", "MnBi ends, before relaxing and in one cell of its face, in Bi, Mn₂ at 1.2 Å, Bi at 2.5 Å", "the potential has no spin, and was given Ti in place of Mn", "in the search, magnetic MnBi kept its bulk's structure throughout"], "other_endings": [], "bonding": "shortest distance across 2.70 Å (Bi–P, the film's atom first); contacts within 1.17 times their covalent radii and 0.7 Å of both atoms' shortest: Bi–P 2.7 per nm² at 2.70–2.71 Å, Bi–La 2.7 per nm² at 3.45–3.49 Å, Mn–La 2.7 per nm² at 3.93 Å", "magnetism": ["bulk MnBi is ferromagnetic, with 4.0 µB on Mn and 3.9 µB for each formula unit, which came lowest from 6 collinear starts in VASP's r²SCAN before it was relaxed, by 113 meV for each magnetic atom; longer and non-collinear orders weren't tried, and the real crystal's may differ", "in our DFT code's spheres, which differ from VASP's, its magnetic atoms nearest the interface have 4.0 to 4.1 µB on Mn, against 4.0 µB on Mn at the bare face; inside the slab they have 4.0 µB on Mn", "with spins started as in the bulk, the joined cell has 93.4 µB, and its parts 91.7"], "moments_of_the_structures_atoms_bohr_magnetons": [0.0, 0.0, 0.0, 0.0, 0.0, 0.0, 0.0, 0.0, 0.0, 0.0, 0.0, 0.0, 0.01, 0.0, 0.0, 0.06, 0.0, 0.0, 0.0, 0.0, 0.0, 0.0, 0.0, 0.0, 0.0, 0.0, 0.0, 0.0, 0.01, 0.01, 0.02, 0.06, 0.0, 0.0, 0.0, 0.0, 0.0, 0.0, 0.0, 0.0, 0.0, 0.0, 0.0, -0.0, -0.0, 0.0, 0.0, -0.02, 0.0, 0.0, 0.0, 0.0, 0.0, 0.0, 0.0, 0.0, 0.0, 0.0, 0.0, -0.0, -0.0, -0.0, 0.0, -0.02, -0.23, 4.12, 4.12, -0.16, -0.16, 3.96, 3.96, -0.16, -0.16, 3.98, 3.97, -0.14, -0.14, 4.03, 4.09, -0.05, -0.23, 4.12, 4.12, -0.16, -0.16, 3.96, 3.96, -0.16, -0.17, 3.93, 3.93, -0.14, -0.18, 4.02, 4.02, -0.04, -0.23, 4.12, 4.12, -0.16, -0.16, 3.96, 3.96, -0.17, -0.16, 3.97, 3.97, -0.16, -0.14, 4.09, 4.03, -0.16], "structure": {"cell_A": [[4.278, 0.0, 0.0], [0.0, 17.111, 0.0], [0.0, 0.0, 51.2]], "symbols": "La P La P La P La P La P La P La P La P La P La P La P La P La P La P La P La P La P La P La P La P La P La P La P La P La P La P La P La P La P La P La P La P Bi Mn Mn Bi Bi Mn Mn Bi Bi Mn Mn Bi Bi Mn Mn Bi Bi Mn Mn Bi Bi Mn Mn Bi Bi Mn Mn Bi Bi Mn Mn Bi Bi Mn Mn Bi Bi Mn Mn Bi Bi Mn Mn Bi Bi Mn Mn Bi", "substrate_atoms": 64, "positions_from_the_learned_potential_A": [[2.14, 2.15, 6.83], [4.28, 0.01, 6.78], [0.0, 0.01, 9.77], [2.13, 2.14, 9.74], [2.14, 2.14, 12.75], [0.0, 0.0, 12.75], [0.0, 0.0, 15.78], [2.14, 2.14, 15.78], [2.14, 2.14, 18.8], [0.0, 0.0, 18.8], [0.0, 0.0, 21.83], [2.14, 2.14, 21.83], [2.14, 2.12, 24.8], [4.28, 0.01, 24.85], [0.01, 17.01, 27.85], [2.13, 2.13, 27.72], [2.14, 6.43, 6.83], [4.28, 4.29, 6.78], [0.0, 4.29, 9.77], [2.13, 6.42, 9.74], [2.14, 6.42, 12.75], [0.0, 4.28, 12.75], [0.0, 4.28, 15.78], [2.14, 6.42, 15.78], [2.14, 6.42, 18.8], [0.0, 4.28, 18.8], [0.0, 4.28, 21.83], [2.14, 6.42, 21.83], [2.15, 6.42, 24.81], [4.27, 4.27, 24.91], [4.26, 4.26, 27.87], [2.13, 6.41, 27.73], [2.14, 10.71, 6.83], [4.28, 8.56, 6.78], [0.0, 8.56, 9.77], [2.13, 10.7, 9.74], [2.14, 10.69, 12.75], [4.28, 8.56, 12.75], [4.28, 8.56, 15.78], [2.14, 10.69, 15.78], [2.14, 10.69, 18.8], [4.28, 8.56, 18.8], [4.28, 8.56, 21.83], [2.14, 10.69, 21.83], [2.14, 10.69, 24.79], [4.28, 8.54, 24.85], [0.01, 8.63, 27.84], [2.14, 10.66, 27.69], [2.14, 14.98, 6.83], [4.28, 12.84, 6.78], [0.0, 12.84, 9.77], [2.13, 14.98, 9.74], [2.14, 14.97, 12.75], [0.0, 12.83, 12.75], [0.0, 12.83, 15.78], [2.14, 14.97, 15.78], [2.14, 14.97, 18.8], [0.0, 12.83, 18.8], [0.0, 12.83, 21.83], [2.14, 14.97, 21.83], [2.14, 14.97, 24.79], [4.28, 12.83, 24.8], [0.02, 12.82, 27.74], [2.14, 14.99, 27.69], [0.06, 10.0, 44.42], [2.19, 11.42, 43.15], [2.19, 8.57, 43.15], [0.06, 7.15, 41.89], [2.19, 10.0, 40.62], [0.06, 11.42, 39.35], [0.06, 8.57, 39.35], [2.19, 7.15, 38.08], [0.06, 10.0, 36.81], [2.19, 11.42, 35.54], [2.19, 8.57, 35.54], [0.06, 7.15, 34.27], [2.19, 10.0, 33.0], [0.06, 11.42, 31.73], [0.06, 8.57, 31.73], [2.19, 7.15, 30.46], [0.06, 4.29, 44.42], [2.19, 5.72, 43.15], [2.19, 2.87, 43.15], [0.06, 1.44, 41.89], [2.19, 4.29, 40.62], [0.06, 5.72, 39.35], [0.06, 2.87, 39.35], [2.19, 1.44, 38.08], [0.06, 4.29, 36.81], [2.19, 5.72, 35.54], [2.19, 2.87, 35.54], [0.06, 1.44, 34.27], [2.19, 4.29, 33.0], [0.06, 5.72, 31.73], [0.06, 2.87, 31.73], [2.19, 1.44, 30.46], [0.06, 15.7, 44.42], [2.19, 0.02, 43.15], [2.19, 14.28, 43.15], [0.06, 12.85, 41.89], [2.19, 15.7, 40.62], [0.06, 0.02, 39.35], [0.06, 14.28, 39.35], [2.19, 12.85, 38.08], [0.06, 15.7, 36.81], [2.19, 0.02, 35.54], [2.19, 14.28, 35.54], [0.06, 12.85, 34.27], [2.19, 15.7, 33.0], [0.06, 0.02, 31.73], [0.06, 14.28, 31.73], [2.19, 12.85, 30.46]], "relaxed_positions_A": [[2.14, 2.15, 6.83], [4.28, 0.01, 6.78], [0.0, 0.01, 9.77], [2.13, 2.14, 9.74], [2.14, 2.14, 12.75], [0.0, 0.0, 12.75], [0.0, 0.0, 15.78], [2.14, 2.14, 15.78], [2.14, 2.14, 18.8], [0.0, 0.0, 18.8], [0.0, 0.0, 21.83], [2.14, 2.14, 21.83], [2.14, 2.12, 24.81], [4.28, 0.01, 24.86], [0.01, 17.02, 27.82], [2.14, 2.16, 27.76], [2.14, 6.43, 6.83], [4.28, 4.29, 6.78], [0.0, 4.29, 9.77], [2.13, 6.42, 9.74], [2.14, 6.42, 12.75], [0.0, 4.28, 12.75], [0.0, 4.28, 15.78], [2.14, 6.42, 15.78], [2.14, 6.42, 18.8], [0.0, 4.28, 18.8], [0.0, 4.28, 21.83], [2.14, 6.42, 21.83], [2.14, 6.43, 24.82], [4.28, 4.27, 24.94], [4.28, 4.27, 27.89], [2.14, 6.39, 27.77], [2.14, 10.71, 6.83], [4.28, 8.56, 6.78], [0.0, 8.56, 9.77], [2.13, 10.7, 9.74], [2.14, 10.69, 12.75], [4.28, 8.56, 12.75], [4.28, 8.56, 15.78], [2.14, 10.69, 15.78], [2.14, 10.69, 18.8], [4.28, 8.56, 18.8], [4.28, 8.56, 21.83], [2.14, 10.69, 21.83], [2.14, 10.7, 24.82], [4.28, 8.53, 24.86], [0.01, 8.64, 27.82], [2.14, 10.65, 27.75], [2.14, 14.98, 6.83], [4.28, 12.84, 6.78], [0.0, 12.84, 9.77], [2.13, 14.98, 9.74], [2.14, 14.97, 12.75], [0.0, 12.83, 12.75], [0.0, 12.83, 15.78], [2.14, 14.97, 15.78], [2.14, 14.97, 18.8], [0.0, 12.83, 18.8], [0.0, 12.83, 21.83], [2.14, 14.97, 21.83], [2.14, 14.96, 24.82], [4.28, 12.83, 24.84], [0.01, 12.83, 27.82], [2.14, 15.0, 27.75], [0.06, 10.0, 44.38], [2.19, 11.42, 43.11], [2.19, 8.57, 43.11], [0.06, 7.15, 41.84], [2.19, 10.0, 40.57], [0.06, 11.42, 39.3], [0.06, 8.57, 39.3], [2.19, 7.15, 38.04], [0.06, 10.0, 36.77], [2.19, 11.41, 35.5], [2.19, 8.57, 35.52], [0.05, 7.14, 34.27], [2.19, 9.97, 32.94], [0.05, 11.44, 31.78], [0.05, 8.52, 31.75], [2.19, 7.11, 30.38], [0.06, 4.29, 44.38], [2.19, 5.72, 43.11], [2.19, 2.87, 43.11], [0.06, 1.44, 41.84], [2.19, 4.29, 40.57], [0.06, 5.72, 39.3], [0.06, 2.87, 39.3], [2.19, 1.44, 38.04], [0.06, 4.29, 36.77], [2.19, 5.72, 35.52], [2.19, 2.87, 35.52], [0.05, 1.45, 34.27], [2.19, 4.29, 33.02], [0.05, 5.71, 31.75], [0.05, 2.88, 31.75], [2.19, 1.47, 30.38], [0.06, 15.7, 44.38], [2.19, 0.02, 43.11], [2.19, 14.27, 43.11], [0.06, 12.85, 41.84], [2.19, 15.7, 40.57], [0.06, 0.02, 39.3], [0.06, 14.27, 39.3], [2.19, 12.85, 38.04], [0.06, 15.7, 36.77], [2.19, 0.02, 35.52], [2.19, 14.29, 35.5], [0.05, 12.85, 34.3], [2.19, 15.72, 32.95], [0.05, 0.06, 31.75], [0.05, 14.26, 31.77], [2.19, 12.85, 30.55]], "largest_force_eV_per_A": 0.065}, "notes_on_the_results": {"warnings": ["r²SCAN all but closes LaP's gap, so its edges are less sure.", "The Fermi level has reached r²SCAN's own conduction band, whose carriers hold it back, so the barriers are less sure. The edges are read just behind the relaxed atoms.", "A negative barrier's size isn't reliable, since the edges were corrected after the charge had settled, and the k-mesh misses the band's extremum. It means that there is little or no barrier, and that the other is about the gap."]}, "run_times": ["structure search with the learned potential PET-MAD and D3 (112 atoms): 125 s on 16 vCPUs (AMD EPYC).", "r²SCAN+rVV10 potentials and edges of a bulk crystal in our DFT code (2 atoms): 5 s on 16 vCPUs (AMD EPYC).", "HSE06 band edges of a bulk crystal in our DFT code (2 atoms): 6 s on 16 vCPUs (AMD EPYC).", "r²SCAN+rVV10 relaxation of a slab in our DFT code, 3 runs (48 to 112 atoms): 59 to 849 s each on 16 vCPUs (AMD EPYC).", "r²SCAN+rVV10 single point of a slab in our DFT code (112 atoms): 434 s on 60 vCPUs (Intel Xeon).", "r²SCAN+rVV10 single point of a slab in our DFT code, 2 runs (48 to 64 atoms): 47 to 107 s each on 16 vCPUs (AMD EPYC, Intel Xeon)."]}